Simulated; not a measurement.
{"material": "Pnma ZrPtGe(001) on P2₁/c Ba₃P₁₄(011)", "family": "metals on semiconductors and insulators", "design": {"substrate": "Ba3P14", "film": "ZrPtGe", "fit": 1}, "method": "One abrupt interface between two stoichiometric slabs in vacuum, at 0 K, with the film strained to the substrate. Indices are on the axes of each space group's standard setting. Each crystal was relaxed beforehand in r²SCAN+rVV10 in VASP. The learned potential PET-MAD ranked its faces and endings, and with D3 chose the arrangement, and but for magnetic metals and some other magnets set the film's thinning and inner displacements and each slab's far face, which DFT holds as they are. r²SCAN+rVV10 in our DFT code (PAW, 480 eV, dipole correction) relaxed up to 6 Å on each side of the interface, and the same atoms of each slab alone, for up to three pairs of endings. The values are those of the pair with the highest work of separation less the cost of its two cuts, which is the potential's less what the bare slabs gain in DFT. Band edges are those of the unstrained bulk crystals in HSE06, plus any spin–orbit shift from r²SCAN in VASP, lined up by the atoms' potentials in each slab's middle, and followed to the interface along any field there.", "check_against_measurements": {"summary": "The barriers were compared with published measurements on 249 pairs, whatever face was measured and with a pair's two barriers related by its measured gap, and were 0.45 eV off for electrons and 0.53 for holes (root mean square), with the largest misses on wide gaps. Their differences between two substrates under one metal beat predicting none, though for electrons only narrowly without the gaps of over 5 eV, but those between two metals on one substrate didn't: they were 0.44 eV off against 0.38, though 70% of those measured at 0.2 eV or more had the right sign. The works were compared with those of 62 pairs, mostly from liquid drops on ceramics or glass and then raised by 28% (the median by which the solid metals' calculated surface energies exceed their liquids' measured surface tensions), and were 0.76 J/m² too high on average, most of all on nitrides, SiC and diamond, and their differences were worse than predicting none (1.04 against 0.54 J/m²). The dipole is unchecked. Where two metals' barriers were calculated to differ by 0.65 eV or more, the measured difference was typically a third of that, so a ranking of metals is the calculation's, and may not hold in real contacts. The 25 electron barriers that were calculated at 0.6 eV or less, with 1.5 eV or more for holes, were 0.5 eV too low on average. About a fifth of the library was added after this comparison: most of its magnets, ordered alloys and semimetals, every crystal of over 24 atoms, and those with Pr, Nd or a noble gas. Eleven electron barriers with those metals, seven of them Cr's, were then 0.77 eV off, or 0.43 without Cr on BN, which was 2.2 eV too low. Three more were stopped unfinished.", "properties": {"electron barrier": {"bar": "missed, with an error in a change of substrate of 0.63 eV, against a bar of 0.40 and 1.31 for predicting no change", "least_change_taken_as_resolved": "0.65 eV"}, "hole barrier": {"bar": "missed, with an error in a change of substrate of 0.80 eV, against a bar of 0.40 and 1.71 for predicting no change", "least_change_taken_as_resolved": "0.8 eV"}}, "failed": {"a barrier's change between two metals on one substrate": "an error of 0.44 eV, against a bar of 0.40 and 0.38 for predicting no change", "work of separation": "an error in a change of 1.04 J/m², against a bar of 0.45 and 0.54 for predicting no change"}}, "known_limit": "Against measurements of liquid metals on crystals with a gap, this method's works of separation did worse than predicting no change. They are those of ideal, clean faces, and can be many times the measured ones, above all on diamond, SiC and nitrides.", "warnings": ["Only those faces of Ba₃P₁₄ that have small cells were tried, so it may have one of lower energy.", "Nothing tests how far the two crystals would react in time, or whether this interface could be grown. Other faces, endings or oxygen contents can give very different values."], "caution": "Some of these results are doubtful; see the notes after them.", "substrate": {"formula": "Ba3P14", "space_group": "P2_1/c", "lattice_lengths_A": [6.536, 12.994, 11.892], "face": "(011)", "cells_in_the_ending": 1, "outer_planes_before_relaxing": "P, BaP at 1.2 Å, P at 1.5 Å, P at 2.0 Å (the cut goes through a plane of P₂, and leaves it partly filled, with P)", "on_the_relaxed_bare_face": "each element's outermost atom lies at a depth of 0.0 Å for P and 1.5 Å for Ba", "hse06_gap_eV": 2.43, "r2scan_rvv10_gap_without_spin_orbit_coupling_eV": 1.98, "spin_orbit_coupling_included": true, "bare_ionisation_energy_eV": 5.39, "bare_electron_affinity_eV": 2.96}, "film": {"formula": "ZrPtGe", "space_group": "Pnma", "lattice_lengths_A": [6.677, 3.977, 7.685], "face": "(001)", "cells_in_the_ending": 1, "outer_planes_before_relaxing": "Pt, Ge at 0.4 Å, Zr at 0.9 Å, Zr at 1.9 Å", "on_the_relaxed_bare_face": "each element's outermost atom lies at a depth of 0.0 Å for Pt, 0.0 Å for Ge and 0.7 Å for Zr", "note": "The lattice lengths are the unstrained crystal's, and the bare levels the strained film's.", "bare_work_function_eV": 4.58}, "fit": "4 cells of ZrPtGe(001) on 1 of Ba₃P₁₄(011), with [100] along [100], in 107.1 Å² and 174 atoms; the film is strained by +3.0% and −2.1% in the plane and −0.2% along its normal", "values": {"electron_barrier_eV": 0.87, "hole_barrier_eV": 1.57, "work_of_separation_J_per_m2": 1.12, "shortest_distance_across_A": 2.3, "interface_dipole_eV": 0.75}, "standard_errors": {}, "definitions": {"electron_barrier_eV": "The substrate's conduction edge less the Fermi level.", "hole_barrier_eV": "The Fermi level less the substrate's valence edge.", "work_of_separation_J_per_m2": "The energy to part the interface into two relaxed slabs, with the film still strained.", "shortest_distance_across_A": "The shortest distance between an atom of the substrate and one of the film.", "interface_dipole_eV": "How far joining raises the film's levels against the substrate's, from where a common vacuum level puts them."}, "search": ["the learned potential PET-MAD, with D3's dispersion, relaxed 48 placings of 3 pairs of endings, and has a work of separation of 1.18 J/m² for this one", "Ba₃P₁₄ ends, before relaxing and in one cell of its face, in P, BaP at 1.2 Å, P at 1.5 Å, P at 2.0 Å (the cut goes through a plane of P₂, and leaves it partly filled, with P)", "ZrPtGe ends, before relaxing and in one cell of its face, in Pt, Ge at 0.4 Å, Zr at 0.9 Å, Zr at 1.9 Å"], "other_endings": ["in the same DFT with ZrPtGe ending in Pt, Pt at 1.0 Å, Ge at 1.4 Å, Zr at 1.9 Å, which ranks 0.04 J/m² behind: electron barrier 1.07 eV, hole barrier 1.37 eV, dipole +0.70 eV and work of separation 1.06 J/m², with a bare work function of 4.73 eV for ZrPtGe and Pt–P nearest across (its joined cell's furthest atom, of Ba, moved 0.96 Å)", "in the same DFT with ZrPtGe ending in Ge, Zr at 0.5 Å, Zr at 1.5 Å, Ge at 2.0 Å, which ranks 0.34 J/m² behind: electron barrier 0.69 eV, hole barrier 1.75 eV, dipole +0.46 eV and work of separation 0.79 J/m², with a bare work function of 4.11 eV for ZrPtGe and Ge–P nearest across (its joined cell's furthest atom, of P, moved 2.33 Å; less sure, for a rearranged joined cell)"], "bonding": "shortest distance across 2.30 Å (Pt–P, the film's atom first); contacts within 1.17 times their covalent radii and 0.7 Å of both atoms' shortest: Pt–P 4.7 per nm² at 2.30–2.52 Å, Ge–P 1.9 per nm² at 2.33–2.39 Å, Zr–P 4.7 per nm² at 2.65–2.89 Å, Ge–Ba 0.9 per nm² at 3.43 Å", "structure": {"cell_A": [[6.536, 0.0, 0.0], [-0.079, 16.387, 0.0], [0.0, 0.0, 50.4]], "symbols": "P P Ba P P P P P P P Ba P P P P P Ba Ba P P P P P Ba P P P P P P P P Ba P P Ba P P P P P P P Ba P P P P P P Ba Ba P P P P P Ba P P P P P P P P Ba P P Ba P P P P P P P P Ba P P P P P Ba Ba P P P P P Ba P P P P P P P Ba P P Pt Ge Zr Zr Ge Pt Pt Ge Zr Zr Ge Pt Pt Ge Zr Zr Ge Pt Pt Ge Zr Zr Ge Pt Pt Ge Zr Zr Ge Pt Pt Ge Zr Zr Ge Pt Pt Ge Zr Zr Ge Pt Pt Ge Zr Zr Ge Pt Pt Ge Zr Zr Ge Pt Pt Ge Zr Zr Ge Pt Pt Ge Zr Zr Ge Pt Pt Ge Zr Zr Ge Pt", "substrate_atoms": 102, "positions_from_the_learned_potential_A": [[4.07, 11.39, 7.03], [2.62, 12.72, 7.84], [1.8, 9.46, 8.5], [5.43, 11.33, 8.74], [5.77, 13.47, 9.13], [3.74, 14.06, 9.23], [0.5, 6.12, 9.57], [2.55, 6.59, 10.07], [4.07, 10.75, 10.39], [2.62, 12.31, 10.13], [1.18, 15.76, 10.51], [5.82, 7.81, 10.47], [5.3, 1.7, 10.95], [0.72, 9.05, 11.51], [6.01, 5.81, 11.53], [2.2, 7.53, 12.03], [3.24, 4.07, 12.05], [6.4, 12.14, 12.1], [4.1, 0.33, 12.17], [0.24, 2.2, 12.43], [5.55, 15.29, 12.81], [0.91, 6.11, 13.11], [0.51, 0.3, 13.68], [5.05, 8.33, 13.84], [3.47, 12.19, 13.84], [2.03, 13.77, 13.9], [3.75, 1.39, 14.06], [5.77, 1.99, 14.47], [2.46, 10.35, 14.6], [3.96, 5.45, 14.95], [0.44, 10.9, 15.07], [0.8, 13.01, 15.55], [4.48, 15.01, 15.8], [2.56, 6.71, 16.01], [3.74, 11.55, 16.02], [1.82, 3.24, 16.23], [5.5, 5.24, 16.49], [5.86, 7.36, 16.97], [2.34, 12.8, 17.09], [3.84, 7.9, 17.43], [0.53, 16.27, 17.57], [2.63, 0.47, 17.97], [4.27, 4.48, 18.14], [1.25, 9.93, 18.19], [2.83, 6.07, 18.19], [5.87, 1.56, 18.36], [5.33, 12.09, 18.9], [0.73, 2.91, 19.3], [6.06, 16.01, 19.54], [2.27, 1.48, 19.89], [3.15, 14.28, 19.98], [6.46, 6.08, 19.98], [4.11, 10.69, 20.06], [0.24, 12.55, 20.42], [5.65, 9.26, 20.66], [1.05, 0.08, 21.06], [0.51, 10.61, 21.6], [5.13, 2.24, 21.76], [3.55, 6.1, 21.76], [2.1, 7.69, 21.82], [3.75, 11.7, 21.98], [5.77, 12.29, 22.39], [2.54, 4.27, 22.52], [3.96, 15.75, 22.87], [0.52, 4.81, 22.99], [0.88, 6.93, 23.47], [4.56, 8.93, 23.72], [2.64, 0.62, 23.93], [3.82, 5.46, 23.94], [1.82, 13.54, 24.15], [5.5, 15.54, 24.4], [5.94, 1.27, 24.88], [2.42, 6.72, 25.0], [3.92, 1.82, 25.35], [0.61, 10.18, 25.48], [2.63, 10.78, 25.89], [4.27, 14.78, 26.06], [2.83, 16.37, 26.11], [1.33, 3.84, 26.11], [5.9, 11.83, 26.41], [5.94, 6.28, 27.29], [0.76, 13.2, 27.27], [6.19, 9.91, 27.55], [2.33, 11.79, 27.83], [3.25, 8.08, 27.84], [6.24, 16.23, 27.9], [4.49, 4.84, 28.07], [0.78, 6.25, 28.94], [5.85, 3.13, 28.42], [1.2, 10.32, 29.01], [0.77, 4.12, 29.72], [4.99, 11.71, 30.43], [2.73, 15.75, 29.28], [1.67, 0.87, 30.28], [4.09, 5.71, 30.07], [6.13, 5.72, 30.83], [2.4, 14.01, 30.54], [0.35, 14.18, 31.3], [6.21, 16.33, 31.14], [4.28, 2.79, 31.03], [3.76, 14.79, 32.07], [1.99, 1.17, 32.46], [2.97, 5.17, 43.37], [0.39, 5.16, 43.36], [5.17, 3.1, 42.69], [1.8, 3.11, 41.84], [3.76, 5.16, 41.09], [6.31, 5.16, 40.79], [4.35, 3.11, 39.79], [0.36, 3.11, 39.4], [2.18, 5.16, 38.86], [5.46, 5.17, 37.86], [3.64, 3.15, 37.36], [1.08, 3.15, 36.97], [2.99, 5.2, 35.96], [0.44, 5.21, 35.54], [5.13, 3.27, 35.0], [1.89, 3.2, 34.13], [3.68, 5.22, 33.41], [6.26, 5.44, 33.14], [2.99, 1.07, 43.37], [0.41, 1.06, 43.36], [5.11, 15.39, 42.69], [1.74, 15.4, 41.84], [3.78, 1.06, 41.09], [6.33, 1.06, 40.79], [4.29, 15.4, 39.79], [0.3, 15.4, 39.4], [2.2, 1.06, 38.86], [5.45, 1.06, 37.89], [3.57, 15.38, 37.36], [1.02, 15.4, 36.97], [2.98, 1.08, 36.06], [0.45, 1.07, 35.64], [5.11, 15.24, 35.05], [1.82, 15.24, 33.82], [3.93, 1.06, 33.82], [6.34, 0.98, 33.25], [2.93, 13.36, 43.37], [0.35, 13.35, 43.36], [5.13, 11.3, 42.69], [1.76, 11.3, 41.84], [3.73, 13.35, 41.09], [6.27, 13.35, 40.79], [4.31, 11.3, 39.79], [0.32, 11.31, 39.4], [2.14, 13.35, 38.86], [5.41, 13.35, 37.89], [3.58, 11.32, 37.37], [1.05, 11.27, 36.97], [3.02, 13.36, 35.9], [0.48, 13.3, 35.66], [5.12, 11.17, 35.04], [1.84, 11.18, 34.05], [3.83, 13.0, 33.5], [6.43, 13.05, 33.29], [2.95, 9.27, 43.37], [0.37, 9.26, 43.36], [5.15, 7.2, 42.69], [1.78, 7.21, 41.84], [3.75, 9.25, 41.09], [6.29, 9.26, 40.79], [4.33, 7.21, 39.79], [0.34, 7.21, 39.4], [2.16, 9.26, 38.86], [5.42, 9.26, 37.89], [3.62, 7.22, 37.35], [1.08, 7.17, 36.98], [3.02, 9.27, 35.93], [0.49, 9.19, 35.66], [5.03, 7.28, 34.89], [1.86, 7.24, 34.01], [3.66, 9.22, 33.3], [6.21, 9.4, 33.32]], "relaxed_positions_A": [[4.07, 11.39, 7.03], [2.62, 12.72, 7.84], [1.8, 9.46, 8.5], [5.43, 11.33, 8.74], [5.77, 13.47, 9.13], [3.74, 14.06, 9.23], [0.5, 6.12, 9.57], [2.55, 6.59, 10.07], [4.07, 10.75, 10.39], [2.62, 12.31, 10.13], [1.18, 15.76, 10.51], [5.82, 7.81, 10.47], [5.3, 1.7, 10.95], [0.72, 9.05, 11.51], [6.01, 5.81, 11.53], [2.2, 7.53, 12.03], [3.24, 4.07, 12.05], [6.4, 12.14, 12.1], [4.1, 0.33, 12.17], [0.24, 2.2, 12.43], [5.55, 15.29, 12.81], [0.91, 6.11, 13.11], [0.51, 0.3, 13.68], [5.05, 8.33, 13.84], [3.47, 12.19, 13.84], [2.03, 13.77, 13.9], [3.75, 1.39, 14.06], [5.77, 1.99, 14.47], [2.46, 10.35, 14.6], [3.96, 5.45, 14.95], [0.44, 10.9, 15.07], [0.8, 13.01, 15.55], [4.48, 15.01, 15.8], [2.56, 6.71, 16.01], [3.74, 11.55, 16.02], [1.82, 3.24, 16.23], [5.5, 5.24, 16.49], [5.86, 7.36, 16.97], [2.34, 12.8, 17.09], [3.84, 7.9, 17.43], [0.53, 16.27, 17.57], [2.63, 0.47, 17.97], [4.27, 4.48, 18.14], [1.25, 9.93, 18.19], [2.83, 6.07, 18.19], [5.87, 1.56, 18.36], [5.33, 12.09, 18.9], [0.73, 2.91, 19.3], [6.06, 16.01, 19.54], [2.27, 1.48, 19.89], [3.15, 14.28, 19.98], [6.46, 6.08, 19.98], [4.11, 10.69, 20.06], [0.24, 12.55, 20.42], [5.65, 9.26, 20.66], [1.05, 0.08, 21.06], [0.51, 10.61, 21.6], [5.13, 2.24, 21.76], [3.55, 6.1, 21.76], [2.1, 7.69, 21.82], [3.75, 11.7, 21.98], [5.77, 12.29, 22.39], [2.54, 4.27, 22.52], [3.96, 15.75, 22.87], [0.52, 4.81, 22.99], [0.88, 6.93, 23.47], [4.56, 8.93, 23.72], [2.64, 0.62, 23.93], [3.82, 5.46, 23.94], [1.82, 13.54, 24.15], [5.5, 15.54, 24.4], [5.94, 1.27, 24.88], [2.42, 6.72, 25.0], [3.92, 1.82, 25.35], [0.61, 10.18, 25.48], [2.63, 10.78, 25.89], [4.27, 14.78, 26.06], [2.83, 16.37, 26.11], [1.33, 3.84, 26.11], [5.88, 11.8, 26.44], [5.95, 6.27, 27.23], [0.73, 13.19, 27.34], [6.24, 9.85, 27.55], [2.34, 11.79, 27.83], [3.28, 8.07, 27.85], [6.3, 16.28, 27.88], [4.48, 4.83, 28.04], [0.77, 6.26, 28.9], [5.85, 3.14, 28.42], [1.25, 10.29, 29.0], [0.76, 4.14, 29.68], [5.19, 12.01, 30.05], [2.92, 15.84, 29.37], [1.67, 0.89, 30.22], [4.09, 5.73, 30.0], [6.11, 5.75, 30.82], [2.8, 14.21, 30.8], [0.71, 14.23, 31.44], [6.25, 16.27, 31.08], [4.21, 2.83, 31.0], [4.27, 14.72, 32.48], [1.93, 1.16, 32.39], [2.88, 5.08, 43.34], [0.29, 5.07, 43.33], [5.07, 3.01, 42.66], [1.7, 3.02, 41.82], [3.67, 5.06, 41.06], [6.21, 5.07, 40.76], [4.26, 3.02, 39.76], [0.27, 3.02, 39.37], [2.08, 5.07, 38.84], [5.37, 5.07, 37.84], [3.54, 3.03, 37.33], [0.98, 3.01, 36.91], [2.89, 5.11, 35.95], [0.35, 5.13, 35.54], [5.05, 3.26, 34.98], [1.8, 3.17, 34.11], [3.58, 5.18, 33.41], [6.18, 5.37, 33.11], [2.9, 0.98, 43.34], [0.31, 0.97, 43.33], [5.01, 15.3, 42.66], [1.64, 15.31, 41.82], [3.69, 0.97, 41.06], [6.23, 0.97, 40.76], [4.2, 15.31, 39.76], [0.21, 15.31, 39.37], [2.1, 0.97, 38.84], [5.38, 0.97, 37.84], [3.47, 15.28, 37.34], [0.94, 15.28, 36.92], [2.9, 0.95, 35.98], [0.35, 0.95, 35.57], [4.96, 15.24, 35.01], [1.75, 15.16, 33.82], [3.88, 1.1, 33.77], [6.31, 1.06, 33.17], [2.84, 13.27, 43.34], [0.25, 13.26, 43.33], [5.03, 11.2, 42.66], [1.66, 11.21, 41.82], [3.63, 13.26, 41.06], [6.17, 13.26, 40.76], [4.22, 11.21, 39.76], [0.23, 11.21, 39.37], [2.04, 13.26, 38.84], [5.34, 13.25, 37.83], [3.48, 11.22, 37.35], [0.93, 11.24, 36.89], [2.87, 13.26, 35.86], [0.31, 13.25, 35.5], [4.97, 11.04, 35.02], [1.59, 11.04, 33.98], [3.53, 12.73, 33.45], [6.06, 13.06, 33.13], [2.86, 9.17, 43.34], [0.27, 9.16, 43.33], [5.05, 7.11, 42.66], [1.68, 7.11, 41.82], [3.65, 9.16, 41.06], [6.19, 9.16, 40.76], [4.24, 7.11, 39.76], [0.25, 7.12, 39.37], [2.06, 9.17, 38.84], [5.34, 9.17, 37.86], [3.52, 7.13, 37.36], [0.97, 7.09, 36.94], [2.9, 9.15, 35.9], [0.37, 9.11, 35.65], [4.92, 7.16, 34.95], [1.72, 7.14, 34.0], [3.55, 9.13, 33.31], [6.12, 9.15, 33.3]], "largest_force_eV_per_A": 0.054}, "notes_on_the_results": {"warnings": ["Ba₃P₁₄'s bare levels, and so the dipole, are those of its partly filled plane, and may be far from a real surface's. So may the line-up, where the crystals hardly bond.", "The joined cell has rearranged, moving an atom of P in Ba₃P₁₄ by 1.5 Å, and another search could end elsewhere.", "The crystals have begun to react or mix, and the values include that. These atoms have lost at least half of their shortest bonds to their own crystal, and are bonded to the other: 1 P of Ba₃P₁₄ (from P to Ge) and 1 P of Ba₃P₁₄ (from P to Pt)."]}, "run_times": ["structure search with the learned potential PET-MAD and D3 (174 atoms): 527 s on 16 vCPUs (AMD EPYC).", "r²SCAN+rVV10 potentials and edges of a bulk crystal in our DFT code (34 atoms): 13 s on 16 vCPUs (AMD EPYC).", "HSE06 band edges of a bulk crystal in our DFT code (34 atoms): 10 s on 60 vCPUs (AMD EPYC).", "r²SCAN+rVV10 relaxation of a slab in our DFT code, 8 runs (72 to 174 atoms): 159 to 3,781 s each on 16 vCPUs (AMD EPYC, Intel Xeon).", "r²SCAN+rVV10 single point of a slab in our DFT code, 3 runs (174 atoms): 199 to 307 s each on 60 vCPUs (Intel Xeon).", "r²SCAN+rVV10 single point of a slab in our DFT code, 4 runs (72 to 102 atoms): 104 to 156 s each on 16 vCPUs (Intel Xeon)."]}